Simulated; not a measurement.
{"subject": "a clean grain boundary", "material": "MoSi2 (C11b)", "boundary": "Σ17 (530)[001] symmetric tilt boundary", "method": "Plane-wave PAW DFT in our DFT code, at 0 K, without vibrations or spin–orbit coupling. The cell is a periodic bicrystal of 132 atoms, with two equivalent boundaries about 12 Å apart. r²SCAN relaxed its atoms (to 0.01 eV/Å, from a shaken start in place of the program's test for saddles) and its third vector, with the other two held at r²SCAN's bulk lattice. The boundary's energy is the bicrystal's excess over the perfect crystal, on the same k-points in the plane. The work of separation is the energy to part one boundary into two faces in the same repeat, so it has no plastic work and no larger reconstruction. The faces are as the cut leaves them, and may keep part of the boundary. r²SCAN relaxed the faces on a coarser mesh, and their energy is on the bicrystal's. The values in PBEsol and RPBE are single points on r²SCAN's structures, scaled evenly to each method's own bulk volume. The bicrystal's mesh has 48 k-points, a Gaussian smearing of 0.15 eV is extrapolated to none, and the smooth cutoff's middle is 450 eV in r²SCAN, 450 eV in PBEsol and 450 eV in RPBE. The search for lower electronic states was on for these energies.", "search": "Potentials only proposed the structures. 436 trials, many with annealing, varied the grains' slide and the boundary's number of atoms, in one coincidence cell alone, at the crystal's own composition. Most ran on the learned potential NEP89, and the learned potential PET-MAD ranked the best. The first two searches, which were independent, ended on the same energy. r²SCAN relaxed 3 candidates, and this is the lowest that ended soundly, or the simplest within 0.003 J/m² plus 0.7% of it. The cut is the weakest that the potential found among 131 flat and wavy ones, with the two weakest compared in r²SCAN.", "lab_check": "Our energies of conducting compounds' boundaries have no lab check, as we found no usable measurement.", "our_tests": "These are of samples from all our crystals. Of 62 boundaries searched again, about three times as long and from other seeds, 4 fell by 3 to 5% in energy and no other by over 1%. In 30, grains 1.7 times as thick changed the energy by 1.3% on average (at most 6.5%), and the excess volume by 0.03 Å (10% of its mean). Relaxing 13 again, with no symmetry and the program's own tolerances and test for saddles, left 12 within 0.5%, while one grain of the other transformed. On six, VASP's r²SCAN was within 3% of our DFT code's in the work of separation, and in the energy within 4%, or 0.003 J/m² for a twin of 0.02.", "doubts": ["Its work of separation is an upper bound, as a larger repeat or a further search may find a weaker cut."], "geometry": {"relation": "The upper grain is the lower one turned by 180° about the boundary's normal.", "disorientation_deg": 28.1, "lower_grain's_directions": {"x": "[001]", "y": "[3-50]"}, "r²SCAN_lattice_constants_A": [3.202, 3.202, 7.818], "in_series": ["symmetric tilt about [001], at 61.9° (the tilt angle, which is 0° on (100))"]}, "boundary_energy_J_m2": {"r²SCAN": 1.778, "PBEsol": 1.741, "RPBE": 1.57}, "work_of_separation_J_m2": {"r²SCAN": 3.18, "PBEsol": 3.56, "RPBE": 2.76}, "agreement": "The methods agree on the sign of the boundary's energy, and span 12% of r²SCAN's value. The methods agree on the sign of the work of separation, and span 25% of r²SCAN's value.", "r²SCAN_form": {"about": "A bond joins unlike atoms within 3.28 Å, so any between like atoms go uncounted. An atom is disturbed if its nearest shells, of twelve or more atoms, lie, as a root mean square, over a tenth of the shortest bond from their places in either grain. A hole's radius is the distance from its middle to the nearest nucleus. Counts are for one boundary.", "excess_volume_A3_per_A2": 0.19, "repeat_in_coincidence_cells": 1, "repeat's_area_A2": 73.0, "the_boundary's_plane_is": "no mirror or glide plane", "disturbed_atoms_per_nm2": 41.1, "net_bonds_missing_per_nm2": 8.2, "bonds_cut_in_separation_per_nm2": 19.2, "shortest_distances_A": {"bicrystal": {"Mo–Mo": 2.97, "Mo–Si": 2.41, "Si–Si": 2.38}, "bulk": {"Mo–Mo": 3.2, "Mo–Si": 2.6, "Si–Si": 2.58}}, "roomiest_hole's_radius_A": {"bicrystal": 2.14, "bulk": 1.73}}, "r²SCAN_sites": {"about": "The 12 most disturbed of the boundary's unlike sites, and then the bulk's.", "columns": ["element", "height_over_the_boundary_A", "in_each_repeat", "bonds", "shortest_bond_A", "mean_bond_A", "voronoi_volume_A3", "bader_charge_e"], "rows": [["Si", -0.49, 1, 4, 2.55, 2.62, 14.2, -0.17], ["Si", 0.68, 1, 4, 2.45, 2.48, 13.1, -0.06], ["Si", 0.69, 1, 4, 2.43, 2.49, 13.0, -0.09], ["Mo", 0.59, 1, 8, 2.41, 2.49, 12.9, 0.0], ["Mo", -0.45, 1, 8, 2.43, 2.53, 13.9, 0.13], ["Si", -0.49, 1, 4, 2.47, 2.55, 14.4, -0.08], ["Si", 0.4, 1, 5, 2.58, 2.74, 14.9, -0.09], ["Mo", -1.05, 1, 10, 2.45, 2.67, 13.9, 0.2], ["Si", -0.94, 1, 6, 2.41, 2.67, 13.8, -0.01], ["Si", 1.38, 1, 5, 2.47, 2.61, 14.1, -0.08], ["Si", -1.55, 1, 5, 2.57, 2.65, 13.4, -0.06], ["Mo", 0.72, 1, 10, 2.51, 2.67, 14.6, 0.22], ["Mo", "bulk", null, 10, 2.6, 2.61, 13.3, 0.15], ["Si", "bulk", null, 5, 2.6, 2.61, 13.4, -0.08]]}, "r²SCAN_other_forms": [{"repeat_in_coincidence_cells": 1, "boundary_energy_J_m2": 2.056, "excess_volume_A3_per_A2": 0.34}, {"repeat_in_coincidence_cells": 1, "boundary_energy_J_m2": 2.181, "excess_volume_A3_per_A2": 0.39}], "r²SCAN_structure": {"about": "The relaxed bicrystal, in Cartesian Å. One boundary lies at z = 12.27, and the other at about 0.", "cell": [[7.818, 0.0, 0.0], [-3.909, 9.335, 0.0], [0.0, 0.0, 24.545]], "atoms": ["Si 1.66 4.46 0.40", "Mo 2.90 2.20 0.59", "Si 0.44 2.19 0.68", "Si 5.41 2.11 0.69", "Mo -1.00 4.25 0.72", "Si 4.15 4.38 0.75", "Si 0.32 6.33 1.38", "Si -2.35 6.42 1.42", "Mo 2.93 6.47 1.50", "Si -3.62 8.77 1.88", "Si 1.63 8.75 1.90", "Mo -1.06 8.73 1.92", "Mo 6.81 1.59 2.62", "Si 1.63 1.55 2.64", "Si 4.18 1.53 2.64", "Si 0.32 3.79 3.05", "Si 5.50 3.78 3.05", "Mo 2.94 3.77 3.17", "Mo -0.99 5.95 3.56", "Si 1.62 5.95 3.60", "Si 4.19 5.96 3.63", "Si -2.30 8.14 4.10", "Si 0.29 8.14 4.11", "Mo 2.89 8.15 4.17", "Mo 2.90 0.98 4.76", "Si 5.52 1.00 4.76", "Si 0.29 0.99 4.76", "Mo -1.00 3.21 5.27", "Si 4.19 3.22 5.28", "Si 1.61 3.21 5.28", "Si 5.53 5.40 5.81", "Si 0.29 5.40 5.82", "Mo 2.91 5.41 5.84", "Mo -1.01 7.59 6.34", "Si 4.20 7.60 6.35", "Si 1.62 7.60 6.35", "Si 4.20 0.46 6.93", "Mo 6.81 0.46 6.93", "Si 1.61 0.45 6.93", "Mo 2.90 2.64 7.47", "Si 0.29 2.66 7.47", "Si 5.52 2.67 7.47", "Mo -1.00 4.85 8.01", "Si 1.62 4.84 8.03", "Si 4.20 4.85 8.05", "Si 0.28 7.04 8.54", "Si -2.30 7.03 8.55", "Mo 2.90 7.06 8.56", "Si -3.62 9.25 9.09", "Mo -1.00 9.21 9.09", "Si 1.59 9.24 9.13", "Mo 6.80 2.11 9.64", "Si 4.19 2.12 9.67", "Si 1.62 2.13 9.70", "Mo 2.95 4.29 10.18", "Si 0.28 4.23 10.21", "Si 5.53 4.24 10.34", "Si 1.58 6.37 10.64", "Mo -1.02 6.43 10.72", "Si 4.24 6.50 10.72", "Si -2.34 8.80 11.23", "Mo 2.87 8.78 11.23", "Si 0.29 8.85 11.34", "Si 5.43 1.68 11.78", "Si 0.32 1.56 11.79", "Mo 2.89 1.52 11.82", "Si 2.25 4.88 12.67", "Mo 1.01 7.13 12.86", "Si 3.47 7.14 12.95", "Si -1.50 7.23 12.96", "Mo 4.91 5.08 12.99", "Si -0.24 4.95 13.03", "Si 3.58 3.01 13.66", "Si 6.26 2.91 13.69", "Mo 0.98 2.87 13.78", "Si 7.53 0.57 14.15", "Si 2.28 0.58 14.17", "Mo 4.97 0.60 14.19", "Mo -2.90 7.75 14.89", "Si 2.28 7.78 14.91", "Si -0.27 7.80 14.91", "Si 3.59 5.55 15.32", "Si -1.60 5.56 15.32", "Mo 0.97 5.57 15.45", "Mo 4.90 3.38 15.84", "Si 2.29 3.39 15.87", "Si -0.29 3.38 15.90", "Si 6.21 1.19 16.37", "Si 3.62 1.19 16.39", "Mo 1.02 1.18 16.44", "Mo 1.01 8.35 17.03", "Si -1.61 8.34 17.03", "Si 3.62 8.34 17.04", "Mo 4.91 6.12 17.54", "Si -0.28 6.12 17.55", "Si 2.30 6.12 17.56", "Si -1.62 3.93 18.09", "Si 3.62 3.94 18.10", "Mo 1.00 3.92 18.11", "Mo 4.91 1.74 18.61", "Si -0.29 1.74 18.62", "Si 2.29 1.74 18.62", "Si -0.29 8.88 19.20", "Mo -2.90 8.87 19.20", "Si 2.29 8.88 19.20", "Mo 1.01 6.69 19.74", "Si 3.62 6.68 19.74", "Si -1.61 6.67 19.74", "Mo 4.91 4.48 20.28", "Si 2.29 4.49 20.31", "Si -0.29 4.49 20.32", "Si 3.63 2.30 20.81", "Si 6.20 2.30 20.82", "Mo 1.01 2.28 20.83", "Si 7.53 0.08 21.36", "Mo 4.91 0.12 21.37", "Si 2.32 0.10 21.40", "Mo -2.89 7.23 21.92", "Si -0.28 7.22 21.95", "Si 2.29 7.20 21.98", "Mo 0.96 5.05 22.45", "Si 3.63 5.10 22.48", "Si -1.62 5.10 22.61", "Si 2.33 2.97 22.91", "Mo 4.92 2.90 22.99", "Si -0.33 2.84 22.99", "Si 6.25 0.53 23.50", "Mo 1.04 0.56 23.50", "Si 3.62 0.48 23.61", "Si -1.52 7.66 24.05", "Si 3.59 7.78 24.06", "Mo 1.02 7.82 24.09"]}, "run_times": ["search for the boundary's low forms, on the learned potential NEP89 (in LAMMPS) and the learned potential PET-MAD, 2 runs: 504 to 750 s each on 16 vCPUs (AMD EPYC).", "r²SCAN relaxation of the bulk, in our DFT code (3 atoms): 138 s on 16 vCPUs (AMD EPYC).", "r²SCAN relaxation of one form of the boundary, with single points of it and of the perfect crystal, in our DFT code, 2 runs (132 atoms): 289 to 294 s each on 32 vCPUs (AMD EPYC, Intel Xeon).", "r²SCAN relaxation of one form of the boundary, with single points of it and of the perfect crystal, in our DFT code (126 atoms): 481 s on 16 vCPUs (AMD EPYC).", "r²SCAN single points of the bicrystal and the perfect crystal, in our DFT code, 3 runs (126 to 132 atoms): 291 to 711 s each on 32 vCPUs (AMD EPYC, Intel Xeon).", "search for the weakest cut, on the learned potential PET-MAD (132 atoms): 137 s on 16 vCPUs (AMD EPYC).", "r²SCAN relaxation and single point of the cleaved cell, in our DFT code, 2 runs (132 atoms): 814 to 1,054 s each on 32 vCPUs (Intel Xeon).", "PBEsol relaxation of the bulk, in our DFT code (3 atoms): 99 s on 16 vCPUs (AMD EPYC).", "PBEsol single points of the bicrystal and the perfect crystal, in our DFT code (132 atoms): 298 s on 32 vCPUs (Intel Xeon).", "PBEsol single point of the cleaved cell, in our DFT code (132 atoms): 247 s on 32 vCPUs (Intel Xeon).", "RPBE relaxation of the bulk, in our DFT code (3 atoms): 151 s on 16 vCPUs (AMD EPYC).", "RPBE single points of the bicrystal and the perfect crystal, in our DFT code (132 atoms): 249 s on 32 vCPUs (AMD EPYC).", "RPBE single point of the cleaved cell, in our DFT code (132 atoms): 344 s on 32 vCPUs (AMD EPYC)."]}